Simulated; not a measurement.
{"formula": "Fr2LiGaF6", "space_group": "P-3m1", "property": "Bader charges", "method": {"name": "r²SCAN, with Bader's analysis of the density", "program": "our DFT code", "known_error": "In our tests on over 100 crystals, our DFT code's and VASP's mean charges of an element differed by 0.01 e in the median, and by about 0.3 e at most, in perchlorates, where our DFT code's match a calculation with all the electrons."}, "notes": ["A Bader charge is not an oxidation state: in a salt it's usually smaller, and in an alloy it also counts how the atoms share the space.", "Our own script averages the atoms' charges, and gives any maximum of the density on a bond between two like atoms of a non-metal or metalloid to those atoms.", "The values leave out spin–orbit coupling.", "The remaining notes are on the crystal's structure and ground state.", "Nearly all the compounds of Fr from which the hull is built are copies of like elements' compounds, so a missing competing phase is likelier than usual.", "The gap of a halide in r²SCAN is typically 25 to 35% too narrow, by our tests.", "With spin–orbit coupling a gap in r²SCAN is usually too narrow, so it needn't be nearer the real one than the gap without."], "values": {"mean_charges_e": {"Fr": 0.95, "Li": 0.91, "Ga": 2.16, "F": -0.83}, "mean_basin_volumes_Å3": {"Fr": 38.5, "Li": 2.9, "Ga": 6.4, "F": 15.4}}, "structure": {"cell": {"a": 6.377, "c": 5.077}, "sites": [["Fr", "2d", "1/3", "2/3", 0.2288], ["Li", "1a", 0, 0, 0], ["Ga", "1b", 0, 0, 0.5], ["F", "6i", 0.1356, 0.8644, 0.73]], "relaxed_in": "r²SCAN", "starting_structure": "a guess, made by putting other elements into another crystal's structure, with its cell estimated from like compounds, by learned potentials and a fit to DFT's volumes"}, "ground_state": {"method": "r²SCAN", "program": "our DFT code", "energy_above_hull_meV_per_atom": 0, "magnetic_order": "none"}, "run_times": {"this_property": ["Our DFT code, r²SCAN single point with Bader charges (10 atoms, 243 k-points): 19 s on 4 vCPUs (Intel Xeon)."]}}